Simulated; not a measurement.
{"property": "ideal compressive strength", "host": "C", "host_structure": "diamond-cubic", "load": "compression along [1 1 0]", "series": ["Ideal strengths of diamond-cubic C", "The ideal strength of diamond-cubic crystals in compression along [1 1 0]"], "definition": "The crystal is shortened along [1 1 0], which is z, with its atoms and the other five stresses relaxed. The stress and strain along z count as positive in compression. The x axis is along [0 0 1]. The ideal strength is the first peak of the true stress against the engineering strain, along a path that keeps the cell's periodicity and the symmetry that the load leaves. It is an upper bound for a crystal with no defects, and real ones usually fail far below it.", "method": "r²SCAN, PBEsol and RPBE each relaxed the crystal and followed its own path, in VASP 6.6.1 (a patched build), in a cell of 2 atoms with 21,952 k-points and Gaussian smearing of 0.1 eV. All values are from plane waves to 600 eV and the PAW dataset C_GW_new. Stresses were corrected for the basis's Pulay stress. An optimiser of ours relaxed whatever the load's symmetry leaves free, until what was left should change the stress by about 1% or 0.02 GPa, though a point, even the peak, can be some 6% high where the crystal is about to give way. The highest point was then nudged, within that symmetry, and relaxed again more tightly. A fall of under 2% or 0.03 GPa isn't counted as a peak. The peak is the highest calculated point, so its strain can be off by half a step, and its stress can be about 2% low. HSE06 is a single point at r²SCAN's peak, on 512 k-points. Its stress is the slope of its energy along that path, with r²SCAN's change to the finer mesh added, so it only estimates its own peak. The runs had no spin, and at the highest stress a start from parallel moments found no lower state. r²SCAN's path was tested near its highest stress, and further back if it was unstable there. The test took the phonons by finite displacements (Phonopy), at the 16 wavevectors of a supercell of 32 atoms with 256 k-points, and long waves in every direction from the elastic constants under that stress. It misses instabilities at other wavevectors, and any that has healed by that strain. Wavevectors are in the conventional cell's reciprocal vectors. Gaps are those on the k-mesh. There is no spin–orbit coupling, zero-point motion or temperature.", "known_errors": "Values of this sort haven't been checked against measurements. In a sample of cases, a finer k-mesh with less smearing moved most peaks by under 1%, but several metals' by up to 7%. Where a curve pauses, the mesh can also decide whether that pause counts as the first peak, and so change the value severalfold. Single points in a second code, our DFT code, on the same structures gave most peak stresses within 2%, and all over 1 GPa within 6%. Where PBEsol's peak was estimated in the same way as HSE06's, as a test, it missed that functional's own by 1% at the median, but by over 10% in a few cases.", "peak_stress_GPa": {"r2SCAN": 489.6, "PBEsol": 438.8, "RPBE": 435.6, "HSE06": 537.3}, "agreement": "The methods span 102 GPa, or 21% of their mean size.", "strain_at_the_peak_percent": {"r2SCAN": 22.8, "PBEsol": 22.0, "RPBE": 22.0}, "how_the_path_ends": {"r2SCAN, PBEsol and RPBE": "The stress passes through a smooth peak."}, "earlier_instability": "In r²SCAN no tested phonon or long wave is clearly unstable at a strain of 22.0%, where the stress is 99% of its highest.", "peak_stress_over_modulus_under_this_load_r2SCAN": 0.409, "unstrained_crystal": {"space_group": "Fd-3m (227)", "conventional_cell_to_which_the_indices_refer": {"r2SCAN": {"a_ang": 3.558}, "PBEsol": {"a_ang": 3.554}, "RPBE": {"a_ang": 3.588}}, "modulus_under_this_load_from_the_elastic_constants_r2SCAN_GPa": 1196, "the_same_from_a_parabola_through_the_path's_first_three_points_r2SCAN_GPa": 1191, "structure_r2SCAN": {"cell_ang": [[1.779, -1.258, 1.258], [1.779, 1.258, 1.258], [0.0, 0.0, 2.516]], "atoms_ang": ["C 0.000 0.000 0.000", "C 0.890 0.000 1.258"]}}, "path_r2SCAN": {"columns": ["strain_percent", "stress_GPa", "energy_meV_per_atom", "volume_change_percent", "strain_along_x_percent", "strain_along_y_percent", "the_C–C_bond_that_stretches_most_ang", "gap_eV"], "rows": ["0.0 | 0.04 | 0.0 | 0.0 | 0.0 | 0.0 | 1.541 | 4.36", "0.8 | 9.84 | 1.4 | -0.7 | 0.1 | 0.0 | 1.541 | 4.3", "2.0 | 25.5 | 8.9 | -1.8 | 0.2 | 0.0 | 1.541 | 4.2", "4.0 | 54.3 | 37.0 | -3.5 | 0.5 | 0.0 | 1.541 | 3.99", "6.0 | 86.8 | 86.9 | -5.3 | 0.7 | 0.0 | 1.541 | 3.75", "8.0 | 123.0 | 161.4 | -7.1 | 0.9 | 0.0 | 1.54 | 3.46", "10.0 | 163.6 | 263.3 | -8.9 | 1.2 | 0.0 | 1.538 | 2.94", "12.0 | 208.6 | 396.0 | -10.7 | 1.5 | 0.0 | 1.536 | 2.31", "14.0 | 258.8 | 563.0 | -12.6 | 1.7 | 0.0 | 1.534 | 1.6", "16.0 | 314.2 | 768.1 | -14.4 | 2.0 | -0.1 | 1.531 | 0.8", "18.0 | 375.6 | 1015.7 | -16.2 | 2.2 | -0.1 | 1.528 | 0.0", "20.0 | 436.3 | 1308.2 | -18.0 | 2.6 | -0.1 | 1.525 | 0.0", "22.0 | 482.5 | 1641.7 | -19.1 | 2.7 | 1.0 | 1.525 | 0.0", "22.8 | 489.6 | 1791.6 | -19.2 | 2.6 | 2.1 | 1.527 | 0.0", "24.0 | 478.4 | 2002.2 | -19.0 | 2.5 | 4.0 | 1.534 | 0.0", "24.5 | 472.9 | 2091.0 | -19.0 | 2.6 | 4.6 | 1.537 | 0.0", "25.0 | 436.8 | 2175.0 | -18.1 | 2.5 | 6.6 | 1.547 | 0.0", "26.0 | 274.4 | 2310.5 | -12.8 | 3.0 | 14.4 | 1.599 | 0.0"]}, "tests_of_stability_r2SCAN": {"columns": ["strain_percent", "lowest_phonon", "stiffness_of_the_softest_long_wave_GPa"], "rows": ["22.0 | 15.21 THz at q = (0.5, 0.5, 0) | 228.9"]}, "path_PBEsol_strain_percent_and_stress_GPa": "0.0 0.0; 0.8 9.51; 2.0 24.7; 4.0 52.5; 6.0 83.6; 8.0 118.3; 10.0 156.8; 12.0 199.6; 14.0 247.0; 16.0 299.6; 18.0 355.7; 20.0 408.7; 22.0 438.8; 24.0 424.9", "path_RPBE_strain_percent_and_stress_GPa": "0.0 -0.01; 0.8 9.04; 2.0 23.5; 4.0 50.1; 6.0 79.9; 8.0 113.3; 10.0 150.4; 12.0 191.7; 14.0 237.5; 16.0 288.2; 18.0 343.5; 20.0 399.1; 22.0 435.6; 24.0 421.4", "at_the_highest_stress_r2SCAN": {"space_group": "Imma (74)", "stresses_xx_yy_zz_yz_xz_xy_GPa_tension_positive": [0.54, 0.36, -489.6, 0.0, 0.0, 0.0], "bonds_in_the_cell_with_their_lengths_unstrained_and_here_ang": ["2 C–C: 1.54 to 1.53", "2 C–C: 1.54 to 1.39"], "structure": {"cell_ang": [[1.825, -1.284, 0.971], [1.825, 1.284, 0.971], [0.0, 0.0, 1.941]], "atoms_ang": ["C -0.043 0.000 0.000", "C 0.955 0.000 0.971"]}}, "gaps_there_on_HSE06's_mesh_eV": {"HSE06": 0.0, "r2SCAN": 0.0}, "run_times": ["r²SCAN relaxation of the crystal, in VASP (2 atoms): 60 s on 16 vCPUs (AMD EPYC).", "r²SCAN relaxations along the path, in VASP (2 atoms): 928 s on 16 vCPUs (AMD EPYC).", "r²SCAN single point at the peak, and a trial of moments, in VASP (2 atoms): 125 s on 16 vCPUs (AMD EPYC).", "HSE06 single point at the peak, in VASP (2 atoms): 134 s on 32 vCPUs (AMD EPYC).", "r²SCAN single point at the peak, in VASP (2 atoms): 10 s on 16 vCPUs (AMD EPYC).", "r²SCAN phonons and stiffness of the unstrained crystal, in VASP (32 atoms): 606 s on 32 vCPUs (AMD EPYC).", "r²SCAN phonons and stiffness of the strained crystal, in VASP (32 atoms): 708 s on 32 vCPUs (AMD EPYC).", "PBEsol relaxation of the crystal, in VASP (2 atoms): 18 s on 16 vCPUs (AMD EPYC).", "PBEsol relaxations along the path, in VASP (2 atoms): 378 s on 16 vCPUs (AMD EPYC).", "RPBE relaxation of the crystal, in VASP (2 atoms): 20 s on 16 vCPUs (AMD EPYC).", "RPBE relaxations along the path, in VASP (2 atoms): 392 s on 16 vCPUs (AMD EPYC)."]}